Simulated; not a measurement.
{"formula": "Ba11InAs9", "space_group": "Iba2", "property": "Bader charges", "method": {"name": "r²SCAN+rVV10, with Bader's analysis of the density", "program": "our DFT code", "known_error": "In our tests on over 100 crystals, our DFT code's and VASP's mean charges of an element differed by 0.01 e in the median, and by about 0.3 e at most, in perchlorates, where our DFT code's match a calculation with all the electrons."}, "notes": ["Sites are numbered by element in the order of the structure's list, and are given only where an element's atoms differ by 0.05 e or more.", "A Bader charge is not an oxidation state: in a salt it's usually smaller, and in an alloy it also counts how the atoms share the space.", "Our own script averages the atoms' charges, and gives any maximum of the density on a bond between two like atoms of a non-metal or metalloid to those atoms.", "The remaining notes are on the crystal's structure and ground state.", "The gap in r²SCAN+rVV10 is typically 20 to 30% too narrow, by our tests."], "structure": {"cell": {"a": 12.344, "b": 13.138, "c": 17.418}, "sites": [["Ba", "4a", 0, 0, 0], ["Ba", "8c", 0.0778, 0.2773, 0.0277], ["Ba", "8c", 0.0968, 0.2708, 0.3399], ["Ba", "8c", 0.1512, 0.1749, 0.6818], ["Ba", "8c", 0.1833, 0.4463, 0.5569], ["Ba", "8c", 0.1856, 0.4433, 0.816], ["In", "4a", 0, 0, 0.2876], ["As", "4b", 0, 0.5, 0.4344], ["As", "8c", 0.0298, 0.4095, 0.1873], ["As", "8c", 0.1222, 0.1099, 0.183], ["As", "8c", 0.1374, 0.1313, 0.8681], ["As", "8c", 0.1758, 0.1791, 0.5014]], "relaxed_in": "r²SCAN+rVV10", "starting_structure": "a guess, made by putting other elements into a known structure and scaling its cell"}, "values": {"mean_charges_e": {"Ba": 1.27, "In": 0.44, "As": -1.6}, "charges_of_unlike_sites_e": {"As1": -1.83, "As2": -1.29, "As3": -1.61, "As4": -1.54, "As5": -1.83}, "mean_basin_volumes_Å3": {"Ba": 29.1, "In": 23.9, "As": 40.2}}, "ground_state": {"method": "r²SCAN+rVV10", "program": "our DFT code", "energy_above_hull_meV_per_atom": 0, "magnetic_order": "none"}, "run_times": {"this_property": ["Our DFT code, r²SCAN+rVV10 single point with Bader charges (42 atoms, 3×3×3 k-mesh): 2.0 min on 16 vCPUs (Intel Xeon)."]}}